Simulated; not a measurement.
{"property": "nucleation of a metal on a surface: a small cluster, flat against heaped", "metal": "Au", "atoms": 3, "substrate": "Ru(0001)", "series": ["Au clusters on Ru(0001), by the number of atoms", "Clusters of 3 atoms on Ru(0001), by the metal", "Clusters of 3 Au atoms, by the substrate"], "slab": "The slab was cut from the bulk crystal, and its lowest 32 atoms are held. Its cell has 64 atoms.", "method": "Plane-wave PAW DFT, with a dipole correction, a 3×3 k-mesh and 0.15 eV of Gaussian smearing, from which the energies are extrapolated to none. r²SCAN+rVV10 (cutoff 450 eV) chose the structures. RPBE (420 eV) and PBEsol (420 eV) relaxed those again wherever they give a value, with no wider search. Each of these has its own lattice constant, with r²SCAN+rVV10's c/a. In the DFT code each final energy had a search for lower electronic states with collinear spins, which doesn't try every magnetic order. There is no spin–orbit, zero-point or thermal term, and no vibrations were calculated. The free atom is in each method's lowest state, which needn't be the real atom's.", "search": "The learned potentials PET-MAD-S v1.6.0 and PET-OMat-S v1.0.0 (with D3) relaxed 200 random, grown and altered starts, and any that split or came within 4.3 Å of its periodic image was dropped. r²SCAN+rVV10 at 450 eV on a 2×2 k-mesh shifted off Γ began to relax 15 of their low structures, and went on with 7, of which 4 had the full settings. A potential also chose some of the relaxations' steps, but every structure here ends on DFT's own forces (at most 0.06 eV/Å, or 0.08 in the other relaxed methods).", "definitions": "A cluster is heaped if an atom sits on top of others, or stands over 1.2 Å above one and clearly further from the slab, so an upright one counts. Any other is called flat, and can be tilted, puckered or even three-dimensional. Either may be a saddle. One under which a bond of the slab has parted counts apart, as reacted. Reactions, alloying and defects weren't searched for. But for their difference, the energies are of the lower of flat and heaped, and a positive binding is a gain.", "known_errors": "This method missed our own marks against measurements. In r²SCAN+rVV10, dimers' binding on metals had a median error of 47% (0.09 eV; always guessing the measured median gives 34%), too strong in 6 of 14, with the right sign in 10 of 11 changes over 0.1 eV. Lone atoms' binding, nearly all on metals, had a median error of 26% (0.53 eV; always guessing the measured median gives 15%), too strong in 21 of 26, with the right sign in 48 of 62 changes over 0.1 eV. Whether the flat cluster of six is the lower gave the observed wetting in 50 of 59 pairs, and wrongly said 'wets' in 9 and 'does not wet' in 0, while guessing that metals alone are wetted gets 50. No nitride, silica or passivated face was among these. A search of twice the effort from another seed, on 25 random pairs of this sort, ended over 0.1 eV lower for 8 of 129 structures and as much higher for 1 (by at most 1.2 eV, or 11% of that one's binding against free atoms). It found 6 forms that the first hadn't, and missed 3. With a denser mesh (and a metal one layer thicker) or a wider sheet, the binding per atom of 12 clusters of four against free atoms moved by at most 0.09 eV (2%). Heaped less flat moved by at most 0.11 eV (10% of its mean size), but for one case whose new search missed the lowest heap, by 2.0 eV.", "doubts": ["Some of these results are doubtful; see the notes after them."], "energies_eV": {"heaped less flat, for the whole cluster (positive if flat is lower)": {"r²SCAN+rVV10": 1.21, "RPBE": 0.79, "PBEsol": 1.13}, "binding per atom, against lone adatoms": {"r²SCAN+rVV10": 0.11, "RPBE": 0.02, "PBEsol": 0.12}, "binding of the last atom, against a lone adatom": {"r²SCAN+rVV10": 0.23, "RPBE": 0.07, "PBEsol": 0.24}, "energy per atom over the bulk metal": {"r²SCAN+rVV10": -0.05, "RPBE": -0.31, "PBEsol": -0.07}, "binding per atom, against free atoms": {"r²SCAN+rVV10": 3.87, "RPBE": 2.77, "PBEsol": 3.8}}, "agreement_on_the_sign": {"heaped less flat, for the whole cluster (positive if flat is lower)": "all 3 methods agree", "binding per atom, against lone adatoms": "too close to tell, as a value is within 0.04 eV of zero"}, "structures_in_r²SCAN+rVV10": {"surface_cell_ang": [[10.79, 0.0], [5.39, 9.34]], "flat": {"shape": "a line", "raised_atoms": 0, "distances_between_neighbours_ang": [2.74, 2.74], "each_atom's_nearest_in_the_slab_ang": ["Ru 2.68, Ru 2.71, Ru 2.73", "Ru 2.72, Ru 2.77, Ru 2.77", "Ru 2.68, Ru 2.71, Ru 2.73"], "heights_over_the_clean_slab's_highest_atom_but_H_ang": [2.19, 2.25, 2.19], "largest_move_of_a_slab_atom_but_H_ang": 0.03, "bader_charge_e": -0.71, "atoms'_Hirshfeld_moments_muB": [0.0, 0.0, 0.0], "moment_of_the_cell_muB": 0.0, "work_function_eV": 4.74, "binding_within_the_cluster_lifted_off_and_frozen_eV": 3.53, "binding_of_that_frozen_cluster_to_the_slab_eV": 8.07, "distance_to_its_periodic_image_ang": 5.3, "atoms_from_its_middle_ang": ["Au 1.37 2.37 -0.02", "Au 0.00 0.00 0.04", "Au -1.37 -2.37 -0.02"], "nearest_slab_atoms_ang": ["Ru 2.68 1.58 -2.22", "Ru -0.03 -3.11 -2.22", "Ru 1.30 3.95 -2.22", "Ru -2.77 -3.10 -2.22", "Ru 1.32 -0.76 -2.21", "Ru -1.42 -0.75 -2.22", "Ru -0.06 1.60 -2.22"]}, "heaped": {"shape": "planar", "raised_atoms": 1, "distances_between_neighbours_ang": [2.62, 2.62, 2.93], "each_atom's_nearest_in_the_slab_ang": ["Ru 2.65, Ru 2.69, Ru 2.77", "Ru 2.65, Ru 2.69, Ru 2.77", "Ru 4.50"], "heights_over_the_clean_slab's_highest_atom_but_H_ang": [2.2, 2.2, 4.34], "largest_move_of_a_slab_atom_but_H_ang": 0.03, "bader_charge_e": -0.54, "atoms'_Hirshfeld_moments_muB": [0.0, 0.0, 0.0], "moment_of_the_cell_muB": 0.0, "work_function_eV": 5.07, "binding_within_the_cluster_lifted_off_and_frozen_eV": 3.93, "binding_of_that_frozen_cluster_to_the_slab_eV": 6.46, "distance_to_its_periodic_image_ang": 7.9, "atoms_from_its_middle_ang": ["Au 0.63 1.33 -0.71", "Au -0.83 -1.21 -0.71", "Au 0.20 -0.11 1.43"], "nearest_slab_atoms_ang": ["Ru -2.17 -1.89 -2.90", "Ru 0.56 2.82 -2.90", "Ru 0.57 -1.90 -2.91", "Ru 1.93 0.46 -2.91", "Ru -0.81 0.47 -2.92"]}}, "lone_adatom": {"binding_against_the_free_atom_eV": {"r²SCAN+rVV10": 3.75, "RPBE": 2.75, "PBEsol": 3.68}, "in_r²SCAN+rVV10": {"each_atom's_nearest_in_the_slab_ang": ["Ru 2.68, Ru 2.68, Ru 2.68"], "heights_over_the_clean_slab's_highest_atom_but_H_ang": [2.17], "largest_move_of_a_slab_atom_but_H_ang": 0.02, "bader_charge_e": -0.27, "atoms'_Hirshfeld_moments_muB": [0.0], "moment_of_the_cell_muB": 0.0, "work_function_eV": 4.89}}, "free_atom's_unpaired_electrons": {"r²SCAN+rVV10": 1.0, "RPBE": 1.0, "PBEsol": 1.0}, "bulk_metal_cohesive_energy_eV": {"r²SCAN+rVV10": 3.82, "RPBE": 2.46, "PBEsol": 3.73}, "clean_slab_in_r²SCAN+rVV10": {"work_function_eV": 5.15}, "other_runs": "Those of the lone adatom, the clean slab and the other references are in this pair's record of two atoms, and each smaller cluster's in its own.", "notes_on_the_results": {"doubts": ["The program questioned the state or energy of the lone adatom in r²SCAN+rVV10 (unconfirmed_nonmagnetic_state), the flat cluster of 2 in r²SCAN+rVV10 (unconfirmed_nonmagnetic_state) and the flat cluster in r²SCAN+rVV10 (unconfirmed_nonmagnetic_state)."]}, "run_times": ["search for a cluster's structures on the learned potential PET-MAD-S v1.6.0 (67 atoms): 320 s on 8 vCPUs (AMD EPYC).", "search for a cluster's structures on the learned potential PET-OMat-S v1.0.0 (67 atoms): 195 s on 8 vCPUs (AMD EPYC).", "r²SCAN+rVV10 points of a first look at a cluster (first steps chosen on PET-MAD-S v1.6.0, corrected to them), in the DFT code, 7 runs (67 atoms): 68 to 312 s each on 8 vCPUs (AMD EPYC, Intel Xeon).", "r²SCAN+rVV10 points of a first look at a cluster (first steps chosen on PET-OMat-S v1.0.0, corrected to them), in the DFT code, 8 runs (67 atoms): 69 to 126 s each on 8 vCPUs (AMD EPYC, Intel Xeon).", "r²SCAN+rVV10 points that relax a cluster, with the search for lower states (first steps chosen on PET-OMat-S v1.0.0, corrected to them), in the DFT code, 2 runs (67 atoms): 1,460 to 1,688 s each on 16 vCPUs (Intel Xeon).", "r²SCAN+rVV10 points that relax a cluster, with the search for lower states (first steps chosen on PET-MAD-S v1.6.0, corrected to them), in the DFT code, 2 runs (67 atoms): 1,186 to 2,049 s each on 16 vCPUs (AMD EPYC, Intel Xeon).", "RPBE points that relax a cluster, with the search for lower states (first steps chosen on PET-OMat-S v1.0.0, corrected to them), in the DFT code (67 atoms): 435 s on 16 vCPUs (Intel Xeon).", "PBEsol points that relax a cluster, with the search for lower states (first steps chosen on PET-OMat-S v1.0.0, corrected to them), in the DFT code (67 atoms): 187 s on 16 vCPUs (AMD EPYC).", "r²SCAN+rVV10 single points of a cluster lifted off its slab, with the search for lower states, in the DFT code, 2 runs (3 atoms): 33 to 128 s each on 8 vCPUs (AMD EPYC, Intel Xeon).", "RPBE points that relax a cluster, with the search for lower states (first steps chosen on PET-MAD-S v1.6.0, corrected to them), in the DFT code (67 atoms): 222 s on 16 vCPUs (AMD EPYC).", "PBEsol points that relax a cluster, with the search for lower states (first steps chosen on PET-MAD-S v1.6.0, corrected to them), in the DFT code (67 atoms): 275 s on 16 vCPUs (Intel Xeon)."]}